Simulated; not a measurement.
{"material": "Fm-3m Ac(110) on I-42d ZnSiAs₂(110)", "family": "metals on semiconductors and insulators", "design": {"substrate": "ZnSiAs2", "film": "Ac", "fit": 1}, "method": "One abrupt interface between two stoichiometric slabs in vacuum, at 0 K, with the film strained to the substrate. Indices are on the axes of each space group's standard setting. Each crystal was relaxed beforehand in r²SCAN+rVV10 in VASP. The learned potential PET-MAD ranked its faces and endings, and with D3 chose the arrangement, and but for magnetic metals and some other magnets set the film's thinning and inner displacements and each slab's far face, which DFT holds as they are. r²SCAN+rVV10 in our DFT code (PAW, 480 eV, dipole correction) relaxed up to 6 Å on each side of the interface, and the same atoms of each slab alone, for up to three pairs of endings. The values are those of the pair with the highest work of separation less the cost of its two cuts, which is the potential's less what the bare slabs gain in DFT. Band edges are those of the unstrained bulk crystals in HSE06, plus any spin–orbit shift from r²SCAN in VASP, lined up by the atoms' potentials in each slab's middle, and followed to the interface along any field there.", "check_against_measurements": {"summary": "The barriers were compared with published measurements on 249 pairs, whatever face was measured and with a pair's two barriers related by its measured gap, and were 0.45 eV off for electrons and 0.53 for holes (root mean square), with the largest misses on wide gaps. Their differences between two substrates under one metal beat predicting none, though for electrons only narrowly without the gaps of over 5 eV, but those between two metals on one substrate didn't: they were 0.44 eV off against 0.38, though 70% of those measured at 0.2 eV or more had the right sign. The works were compared with those of 62 pairs, mostly from liquid drops on ceramics or glass and then raised by 28% (the median by which the solid metals' calculated surface energies exceed their liquids' measured surface tensions), and were 0.76 J/m² too high on average, most of all on nitrides, SiC and diamond, and their differences were worse than predicting none (1.04 against 0.54 J/m²). The dipole is unchecked. Where two metals' barriers were calculated to differ by 0.65 eV or more, the measured difference was typically a third of that, so a ranking of metals is the calculation's, and may not hold in real contacts. The 25 electron barriers that were calculated at 0.6 eV or less, with 1.5 eV or more for holes, were 0.5 eV too low on average. About a fifth of the library was added after this comparison: most of its magnets, ordered alloys and semimetals, every crystal of over 24 atoms, and those with Pr, Nd or a noble gas. Eleven electron barriers with those metals, seven of them Cr's, were then 0.77 eV off, or 0.43 without Cr on BN, which was 2.2 eV too low. Three more were stopped unfinished.", "properties": {"electron barrier": {"bar": "missed, with an error in a change of substrate of 0.63 eV, against a bar of 0.40 and 1.31 for predicting no change", "least_change_taken_as_resolved": "0.65 eV"}, "hole barrier": {"bar": "missed, with an error in a change of substrate of 0.80 eV, against a bar of 0.40 and 1.71 for predicting no change", "least_change_taken_as_resolved": "0.8 eV"}}, "failed": {"a barrier's change between two metals on one substrate": "an error of 0.44 eV, against a bar of 0.40 and 0.38 for predicting no change", "work of separation": "an error in a change of 1.04 J/m², against a bar of 0.45 and 0.54 for predicting no change"}}, "known_limit": "Against measurements of liquid metals on crystals with a gap, this method's works of separation did worse than predicting no change. They are those of ideal, clean faces, and can be many times the measured ones, above all on diamond, SiC and nitrides. Our DFT code often warns that a k-mesh, which is shifted off Γ, lacks the crystal's symmetry. For 107 bulk crystals with that warning, the HSE06 gaps were within 0.1 eV of VASP's. Its effect on the slabs is untested.", "warnings": ["Nothing tests how far the two crystals would react in time, or whether this interface could be grown. Other faces, endings or oxygen contents can give very different values."], "substrate": {"formula": "ZnSiAs2", "space_group": "I-42d", "lattice_lengths_A": [5.592, 5.592, 10.902], "face": "(110)", "cells_in_the_ending": 1, "outer_planes_before_relaxing": "ZnSiAs₂, ZnSiAs₂ at 2.0 Å", "on_the_relaxed_bare_face": "each element's outermost atom lies at a depth of 0.0 Å for As, 0.8 Å for Zn and 0.9 Å for Si", "hse06_gap_eV": 1.69, "r2scan_rvv10_gap_without_spin_orbit_coupling_eV": 1.37, "spin_orbit_coupling_included": true, "bare_ionisation_energy_eV": 5.37, "bare_electron_affinity_eV": 3.67}, "film": {"formula": "Ac", "space_group": "Fm-3m", "lattice_lengths_A": [5.657, 5.657, 5.657], "face": "(110)", "cells_in_the_ending": 1, "outer_planes_before_relaxing": "Ac, Ac at 2.0 Å", "note": "The lattice lengths are the unstrained crystal's, and the bare levels the strained film's.", "bare_work_function_eV": 2.75}, "fit": "2 cells of Ac(110) on 1 of ZnSiAs₂(110), with [1-12] along [1-11], in 43.1 Å² and 60 atoms; the film is strained by −1.2% and −3.6% in the plane and +2.2% along its normal", "values": {"electron_barrier_eV": 0.76, "hole_barrier_eV": 0.94, "work_of_separation_J_per_m2": 1.9, "shortest_distance_across_A": 3.02, "interface_dipole_eV": -1.68}, "standard_errors": {}, "definitions": {"electron_barrier_eV": "The substrate's conduction edge less the Fermi level.", "hole_barrier_eV": "The Fermi level less the substrate's valence edge.", "work_of_separation_J_per_m2": "The energy to part the interface into two relaxed slabs, with the film still strained.", "shortest_distance_across_A": "The shortest distance between an atom of the substrate and one of the film.", "interface_dipole_eV": "How far joining raises the film's levels against the substrate's, from where a common vacuum level puts them."}, "search": ["the learned potential PET-MAD, with D3's dispersion, relaxed 32 placings, and has a work of separation of 2.13 J/m² for this one", "ZnSiAs₂ ends, before relaxing and in one cell of its face, in ZnSiAs₂, ZnSiAs₂ at 2.0 Å"], "other_endings": [], "bonding": "shortest distance across 3.02 Å (Ac–As, the film's atom first); contacts within 1.17 times their covalent radii and 0.7 Å of both atoms' shortest: Ac–As 13.9 per nm² at 3.02–3.81 Å, Ac–Zn 4.6 per nm² at 3.03–3.17 Å, Ac–Si 7.0 per nm² at 3.04–3.52 Å", "structure": {"cell_A": [[6.734, 0.0, 0.0], [-2.091, 6.401, 0.0], [0.0, 0.0, 48.0]], "symbols": "As Zn Si As As Zn Si As As Zn Si As As Zn Si As As Zn Si As As Zn Si As As Zn Si As As Zn Si As As Zn Si As As Zn Si As As Zn Si As As Zn Si As Ac Ac Ac Ac Ac Ac Ac Ac Ac Ac Ac Ac", "substrate_atoms": 48, "positions_from_the_learned_potential_A": [[1.37, 3.94, 7.4], [-0.71, 3.01, 8.2], [1.56, 6.02, 8.22], [5.73, 0.6, 7.7], [2.27, 0.79, 9.69], [2.26, 3.27, 9.64], [-2.06, 6.39, 9.73], [4.59, 4.02, 9.83], [5.69, 0.82, 11.69], [3.38, 0.01, 11.75], [5.69, 3.18, 11.75], [1.19, 3.96, 11.76], [4.56, 3.96, 13.66], [6.73, 0.0, 13.71], [2.32, 3.2, 13.71], [2.29, 0.84, 13.76], [1.25, 4.04, 15.64], [5.69, 3.2, 15.69], [3.37, 0.0, 15.69], [5.6, 0.76, 15.74], [2.23, 0.76, 17.61], [2.32, 3.2, 17.66], [6.73, 0.0, 17.66], [4.61, 4.04, 17.71], [5.66, 0.84, 19.59], [3.37, 0.0, 19.64], [5.69, 3.2, 19.64], [1.19, 3.96, 19.69], [4.56, 3.96, 21.57], [6.73, 0.0, 21.62], [2.32, 3.2, 21.62], [2.29, 0.84, 21.67], [1.25, 4.04, 23.55], [5.69, 3.2, 23.6], [3.37, 0.0, 23.6], [5.6, 0.76, 23.65], [2.22, 0.78, 25.51], [2.3, 3.22, 25.58], [-2.08, 6.38, 25.55], [4.6, 4.02, 25.6], [5.65, 0.82, 27.49], [1.27, 6.37, 27.46], [-1.03, 3.19, 27.49], [1.19, 3.96, 27.68], [4.5, 3.95, 29.37], [0.08, 0.01, 29.48], [2.24, 3.21, 29.74], [2.36, 0.89, 29.46], [3.01, 3.95, 40.6], [4.05, 0.74, 38.7], [3.01, 3.94, 36.75], [4.16, 0.88, 34.91], [3.46, 4.53, 32.72], [4.8, 1.44, 31.28], [0.69, 0.75, 40.6], [-0.36, 3.94, 38.7], [0.69, 0.74, 36.75], [-0.27, 4.07, 34.91], [1.27, 1.48, 32.65], [0.13, 4.82, 31.28]], "relaxed_positions_A": [[1.37, 3.94, 7.4], [-0.71, 3.01, 8.2], [1.56, 6.02, 8.22], [5.73, 0.6, 7.7], [2.27, 0.79, 9.69], [2.26, 3.27, 9.64], [-2.06, 6.39, 9.73], [4.59, 4.02, 9.83], [5.69, 0.82, 11.69], [3.38, 0.01, 11.75], [5.69, 3.18, 11.75], [1.19, 3.96, 11.76], [4.56, 3.96, 13.66], [6.73, 0.0, 13.71], [2.32, 3.2, 13.71], [2.29, 0.84, 13.76], [1.25, 4.04, 15.64], [5.69, 3.2, 15.69], [3.37, 0.0, 15.69], [5.6, 0.76, 15.74], [2.23, 0.76, 17.61], [2.32, 3.2, 17.66], [6.73, 0.0, 17.66], [4.61, 4.04, 17.71], [5.66, 0.84, 19.59], [3.37, 0.0, 19.64], [5.69, 3.2, 19.64], [1.19, 3.96, 19.69], [4.56, 3.96, 21.57], [6.73, 0.0, 21.62], [2.32, 3.2, 21.62], [2.29, 0.84, 21.67], [1.25, 4.04, 23.55], [5.69, 3.2, 23.6], [3.37, 0.0, 23.6], [5.6, 0.76, 23.65], [2.22, 0.78, 25.5], [2.31, 3.22, 25.6], [-2.08, 6.39, 25.57], [4.61, 4.03, 25.6], [5.66, 0.83, 27.52], [1.29, 6.38, 27.47], [-1.03, 3.19, 27.51], [1.18, 3.97, 27.66], [4.48, 3.98, 29.36], [0.04, 0.06, 29.58], [2.23, 3.2, 29.7], [2.36, 0.88, 29.49], [3.53, 4.81, 40.98], [4.58, 1.6, 39.07], [3.54, 4.8, 37.13], [4.58, 1.62, 35.15], [3.52, 4.74, 32.97], [4.75, 1.51, 31.29], [1.21, 1.61, 40.98], [0.16, 4.8, 39.07], [1.22, 1.6, 37.13], [0.18, 4.81, 35.11], [1.3, 1.67, 32.73], [0.12, 4.8, 31.2]], "largest_force_eV_per_A": 0.07}, "run_times": ["structure search with the learned potential PET-MAD and D3 (60 atoms): 165 s on 16 vCPUs (AMD EPYC).", "r²SCAN+rVV10 potentials and edges of a bulk crystal in our DFT code (8 atoms): 8 s on 16 vCPUs (AMD EPYC).", "HSE06 band edges of a bulk crystal in our DFT code (8 atoms): 18 s on 16 vCPUs (Intel Xeon).", "r²SCAN+rVV10 relaxation of a slab in our DFT code, 2 runs (12 to 60 atoms): 94 to 2,432 s each on 16 vCPUs (AMD EPYC, Intel Xeon).", "r²SCAN+rVV10 single point of a slab in our DFT code, 2 runs (12 to 60 atoms): 55 to 1,109 s each on 16 vCPUs (AMD EPYC, Intel Xeon).", "r²SCAN+rVV10 relaxation of a slab in our DFT code (48 atoms): 76 s on 16 vCPUs (AMD EPYC).", "r²SCAN+rVV10 single point of a slab in our DFT code (48 atoms): 65 s on 16 vCPUs (AMD EPYC)."]}